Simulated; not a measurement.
{"series": "Single impacts of Ar on Si(111), with one H on each top Si atom, after 7.8 exchanges per nm² of H for F, along the normal, aimed at a point 0.1 Å from the highest Si atom", "what_changes": "the impact's energy", "about": "These values are gathered from the members' own records, and the series may have further members that aren't given here. A pair of members is compared in the methods that have both. The methods disagree on it if two put it in opposite orders, each by more than any stated margin, and it's otherwise too close to tell if one is within that margin. Signs are counted likewise. A percentage is null where the mean size is within the margin. Agreement between methods doesn't show that they're right.", "quantities": [{"quantity": "the share of its energy that the projectile takes away, in %", "methods_and_checks": ["Each value is from one trajectory of a neutral atom into a slab at rest, by Born–Oppenheimer dynamics in VASP in the functional that is named. It hasn't been checked against measurements. The periodic cells are small, which can change what leaves and the damage. Such cells were tested against much larger ones with Ar, on a learned potential. Where either cell lost an atom off its top, both lost as many in about 70%. The counts of broken bonds differed by 28% of their mean. Bonds are judged by distance."], "members": [{"member": "25 eV", "note": "In r²SCAN: The Ar is reflected, and keeps 0.44 eV (1.8% of its energy). Nothing else leaves within 535 fs. Once relaxed, atoms of the slab that have moved by over 1 Å: 2 Si and 1 F (the deepest began 3.9 Å beneath the host's top). The furthest move is 5.67 Å. Bonds between its remaining atoms that are broken: 4 Si–Si and 1 Si–F. New ones: 7 Si–Si and 1 Si–F (1.63 to 2.49 Å).", "r²SCAN": 1.8}, {"member": "50 eV", "note": "In r²SCAN: The Ar is reflected, and keeps 0.72 eV (1.4% of its energy). Nothing else leaves within 529 fs. The impact reaches the slab's back, so the slab wasn't relaxed. Its own record lists a doubt.", "r²SCAN": 1.4}]}, {"quantity": "the projectile's greatest depth beneath the host's highest atom, in Å", "methods_and_checks": ["Each value is from one trajectory of a neutral atom into a slab at rest, by Born–Oppenheimer dynamics in VASP in the functional that is named. It hasn't been checked against measurements."], "members": [{"member": "25 eV", "r²SCAN": -2.51}, {"member": "50 eV", "note": "Its own record lists a doubt.", "r²SCAN": -2.11}]}, {"quantity": "the greatest kinetic energy of any of the slab's atoms, in eV", "methods_and_checks": ["Each value is from one trajectory of a neutral atom into a slab at rest, by Born–Oppenheimer dynamics in VASP in the functional that is named. It hasn't been checked against measurements."], "members": [{"member": "25 eV", "r²SCAN": 16.52}, {"member": "50 eV", "note": "Its own record lists a doubt.", "r²SCAN": 32.79}]}, {"quantity": "the potential energy at the step with the greatest force on the projectile, in eV", "methods_and_checks": ["Single points in VASP on structures from one r²SCAN trajectory for each member, counted from the slab at rest and the projectile far away. All the methods share those structures, and what an impact leaves is partly chance, so their agreement doesn't make a jump between members a trend. No such energy has been checked against a measurement."], "members": [{"member": "25 eV", "r²SCAN": 12.26, "r²SCAN+rVV10": 12.16, "PBEsol": 11.82, "RPBE": 12.64}, {"member": "50 eV", "note": "Its own record lists a doubt.", "r²SCAN": 23.2, "r²SCAN+rVV10": 23.06, "PBEsol": 22.36, "RPBE": 23.55}], "agreement": {"margin": 0.2, "all methods": {"on_each_member's_sign": {"agree": 2, "disagree": 0}, "on_each_pair's_order": {"agree": 1, "disagree": 0}}, "r²SCAN+rVV10 against r²SCAN": {"on_each_member's_sign": {"agree": 2, "disagree": 0}, "on_each_pair's_order": {"agree": 1, "disagree": 0}, "mean_difference": -0.12, "mean_absolute_difference_as_percent_of_the_mean_size": 0.7, "mean_absolute_difference_in_changes_between_members_as_percent_of_their_mean_size": 0.4}, "PBEsol against r²SCAN": {"on_each_member's_sign": {"agree": 2, "disagree": 0}, "on_each_pair's_order": {"agree": 1, "disagree": 0}, "mean_difference": -0.64, "mean_absolute_difference_as_percent_of_the_mean_size": 3.6, "mean_absolute_difference_in_changes_between_members_as_percent_of_their_mean_size": 3.7}, "RPBE against r²SCAN": {"on_each_member's_sign": {"agree": 2, "disagree": 0}, "on_each_pair's_order": {"agree": 1, "disagree": 0}, "mean_difference": 0.365, "mean_absolute_difference_as_percent_of_the_mean_size": 2.1, "mean_absolute_difference_in_changes_between_members_as_percent_of_their_mean_size": 0.3}}}]}